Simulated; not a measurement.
{"series": "Diffusion of Pb along interfaces of Mo (bcc)", "what_changes": "the liner or cap", "about": "These values are gathered from the members' own records, and the series may have further members that aren't given here. A pair of members is compared in the methods that have both. The methods disagree on it if two put it in opposite orders, each by more than any stated margin, and it's otherwise too close to tell if one is within that margin. Signs are counted likewise. A percentage is null where the mean size is within the margin. Agreement between methods doesn't show that they're right.", "quantities": [{"quantity": "activation energy in the easiest direction, in eV", "methods_and_checks": ["r²SCAN forms and saddles in the DFT code, from a learned potential's search, with the other methods as single points on those structures, scaled to their own lattices. They're at 0 K, with one defect in a small periodic cell. Each activation energy counts from the lowest state in its own cell, so an interface that binds the mover can have a higher one than the crystal and still carry more. H, B, C, N and O were made to travel only as interstitials. Guests weren't tried inside the liner or cap. This sort missed its lab check, of activation energies along wires' interfaces. Differences between liners or caps were off by 0.39 eV, or 128% of their measured size. Real liners and caps are often amorphous, and ours are crystals."], "members": [{"member": "coincidence interface of Mo(001) with TiN(001)", "r²SCAN": 2.76, "PBEsol": 2.66, "RPBE": 2.37}, {"member": "coincidence interface of Mo(110) with Ti-terminated TiN(111)", "r²SCAN": 3.94, "PBEsol": 3.82, "RPBE": 3.54}], "agreement": {"margin": 0.05, "all methods": {"on_each_member's_sign": {"agree": 2, "disagree": 0}, "on_each_pair's_order": {"agree": 1, "disagree": 0}}, "PBEsol against r²SCAN": {"on_each_member's_sign": {"agree": 2, "disagree": 0}, "on_each_pair's_order": {"agree": 1, "disagree": 0}, "mean_difference": -0.11, "mean_absolute_difference_as_percent_of_the_mean_size": 3.3, "mean_absolute_difference_in_changes_between_members_as_percent_of_their_mean_size": 1.7}, "RPBE against r²SCAN": {"on_each_member's_sign": {"agree": 2, "disagree": 0}, "on_each_pair's_order": {"agree": 1, "disagree": 0}, "mean_difference": -0.395, "mean_absolute_difference_as_percent_of_the_mean_size": 11.8, "mean_absolute_difference_in_changes_between_members_as_percent_of_their_mean_size": 0.8}}}, {"quantity": "segregation energy of the lowest state, in eV (negative where it's bound)", "methods_and_checks": ["r²SCAN forms and saddles in the DFT code, from a learned potential's search, with the other methods as single points on those structures, scaled to their own lattices. They're at 0 K, with one defect in a small periodic cell. Each activation energy counts from the lowest state in its own cell, so an interface that binds the mover can have a higher one than the crystal and still carry more. H, B, C, N and O were made to travel only as interstitials. Guests weren't tried inside the liner or cap. This sort missed its lab check, of activation energies along wires' interfaces. Differences between liners or caps were off by 0.39 eV, or 128% of their measured size. Real liners and caps are often amorphous, and ours are crystals."], "members": [{"member": "coincidence interface of Mo(001) with TiN(001)", "r²SCAN": -1.88, "PBEsol": -1.68, "RPBE": -1.73}, {"member": "coincidence interface of Mo(110) with Ti-terminated TiN(111)", "r²SCAN": -1.05, "PBEsol": -1.03, "RPBE": -0.97}], "agreement": {"margin": 0.05, "all methods": {"on_each_member's_sign": {"agree": 2, "disagree": 0}, "on_each_pair's_order": {"agree": 1, "disagree": 0}}, "PBEsol against r²SCAN": {"on_each_member's_sign": {"agree": 2, "disagree": 0}, "on_each_pair's_order": {"agree": 1, "disagree": 0}, "mean_difference": 0.11, "mean_absolute_difference_as_percent_of_the_mean_size": 7.5, "mean_absolute_difference_in_changes_between_members_as_percent_of_their_mean_size": 21.7}, "RPBE against r²SCAN": {"on_each_member's_sign": {"agree": 2, "disagree": 0}, "on_each_pair's_order": {"agree": 1, "disagree": 0}, "mean_difference": 0.115, "mean_absolute_difference_as_percent_of_the_mean_size": 7.8, "mean_absolute_difference_in_changes_between_members_as_percent_of_their_mean_size": 8.4}}}, {"quantity": "activation energy in the easiest direction less the perfect crystal's, in eV", "methods_and_checks": ["r²SCAN forms and saddles in the DFT code, from a learned potential's search, with the other methods as single points on those structures, scaled to their own lattices. They're at 0 K, with one defect in a small periodic cell. Each activation energy counts from the lowest state in its own cell, so an interface that binds the mover can have a higher one than the crystal and still carry more. H, B, C, N and O were made to travel only as interstitials. Guests weren't tried inside the liner or cap. This sort missed its lab check, of activation energies along wires' interfaces. Differences between liners or caps were off by 0.39 eV, or 128% of their measured size. Real liners and caps are often amorphous, and ours are crystals."], "members": [{"member": "coincidence interface of Mo(001) with TiN(001)", "r²SCAN": -1.2, "PBEsol": -1.14, "RPBE": -1.17}, {"member": "coincidence interface of Mo(110) with Ti-terminated TiN(111)", "r²SCAN": -0.01, "PBEsol": 0.01, "RPBE": 0.01}], "agreement": {"margin": 0.05, "all methods": {"on_each_member's_sign": {"agree": 1, "disagree": 0, "too_close_to_tell": 1}, "on_each_pair's_order": {"agree": 1, "disagree": 0}}, "PBEsol against r²SCAN": {"on_each_member's_sign": {"agree": 1, "disagree": 0, "too_close_to_tell": 1}, "on_each_pair's_order": {"agree": 1, "disagree": 0}, "mean_difference": 0.04, "mean_absolute_difference_as_percent_of_the_mean_size": 6.6, "mean_absolute_difference_in_changes_between_members_as_percent_of_their_mean_size": 3.4}, "RPBE against r²SCAN": {"on_each_member's_sign": {"agree": 1, "disagree": 0, "too_close_to_tell": 1}, "on_each_pair's_order": {"agree": 1, "disagree": 0}, "mean_difference": 0.025, "mean_absolute_difference_as_percent_of_the_mean_size": 4.1, "mean_absolute_difference_in_changes_between_members_as_percent_of_their_mean_size": 0.8}}}, {"quantity": "activation energy of that mover's dilute flux in the easiest direction less the perfect crystal's, in eV (with the segregation energy counted)", "methods_and_checks": ["r²SCAN forms and saddles in the DFT code, from a learned potential's search, with the other methods as single points on those structures, scaled to their own lattices. They're at 0 K, with one defect in a small periodic cell. Each activation energy counts from the lowest state in its own cell, so an interface that binds the mover can have a higher one than the crystal and still carry more. H, B, C, N and O were made to travel only as interstitials. Guests weren't tried inside the liner or cap. This sort missed its lab check, of activation energies along wires' interfaces. Differences between liners or caps were off by 0.39 eV, or 128% of their measured size. Real liners and caps are often amorphous, and ours are crystals."], "members": [{"member": "coincidence interface of Mo(001) with TiN(001)", "r²SCAN": -3.08, "PBEsol": -2.83, "RPBE": -2.9}, {"member": "coincidence interface of Mo(110) with Ti-terminated TiN(111)", "r²SCAN": -1.06, "PBEsol": -1.02, "RPBE": -0.96}], "agreement": {"margin": 0.05, "all methods": {"on_each_member's_sign": {"agree": 2, "disagree": 0}, "on_each_pair's_order": {"agree": 1, "disagree": 0}}, "PBEsol against r²SCAN": {"on_each_member's_sign": {"agree": 2, "disagree": 0}, "on_each_pair's_order": {"agree": 1, "disagree": 0}, "mean_difference": 0.145, "mean_absolute_difference_as_percent_of_the_mean_size": 7.0, "mean_absolute_difference_in_changes_between_members_as_percent_of_their_mean_size": 10.4}, "RPBE against r²SCAN": {"on_each_member's_sign": {"agree": 2, "disagree": 0}, "on_each_pair's_order": {"agree": 1, "disagree": 0}, "mean_difference": 0.14, "mean_absolute_difference_as_percent_of_the_mean_size": 6.8, "mean_absolute_difference_in_changes_between_members_as_percent_of_their_mean_size": 4.0}}}]}